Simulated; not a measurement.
{"series": "Thermal ALD on Al₃Sc(111) from Sc(N(CH3)2)3", "what_changes": "the co-reactant", "about": "These values are gathered from the members' own records, and the series may have further members that aren't given here. A pair of members is compared in the methods that have both. The methods disagree on it if two put it in opposite orders, each by more than any stated margin, and it's otherwise too close to tell if one is within that margin. Signs are counted likewise. A percentage is null where the mean size is within the margin. Agreement between methods doesn't show that they're right.", "quantities": [{"quantity": "the width of the film's window of self-limited growth up to 400 °C, in K (25 for each temperature in it)", "methods_and_checks": ["Our own mean-field simulations of thermal ALD on one face of the film, every 25 °C from 50 to 650 °C, with rate constants from plane-wave DFT: rev-vdW-DF2's structures and vibrations, and each functional's single points. Doses are 10 Pa of the precursor for 2 s and 100 Pa of each co-reactant for 10 s. optB88-vdW is close kin to rev-vdW-DF2, and RPBE has no dispersion, which can give a molecule a false barrier to landing. The model has only the film's own surface and buries free carbon only where a quantity says so, so it can miss the decomposition that ends a real window. It assumes that by-products never return, so that an uphill cycle can run, that a dose of Si or B limits itself, and that just one layer of a compound film can react in a cycle, and mixes freely. It also assumes that H and a co-reactant's own species don't crowd the precursor's, though in DFT's layers they do. Many windows rest on that, so a note gives rev-vdW-DF2's value with shared crowding where it differs. Each cycle has its own list of steps, whose choice can change a carbon-bearing precursor's growth hundreds of times, and decide whether there is any. A full layer can jam, since a step's products need their whole size in it, which can give a false lack of growth. Growth can be very sensitive to those sizes: making one residue 7% smaller cut one cycle's a hundredfold, and giving fragments that differ only in H their own sizes, in place of one, moved some onsets by over 200 K, in several functionals alike. Growth counts as the film's where it's near its composition, the precursor doesn't go on depositing with its residues, and no one foreign solid stays favoured, with over one atom a nm² of its foreign elements on the face, through all the doses (in unlimited growth, the precursor's) of the last cycle, or of most of the last ones where they swing. One usually is after some dose, so a real film may be impure. Growth doesn't count as self-limited where a longer dose of the precursor, or of a co-reactant with Al or Zn, was found to raise the deposit steeply, to several layers. All four functionals put every checked deposition from a halide, a carbonyl or RuO4 too far uphill, by about half of its enthalpy's mean size, so a lack of growth, or etching, may be false even where they agree. This model missed our pass mark against published processes (70% of each outcome right, and temperatures within 50 K, better than guessing their median and 75% in order). So did an earlier version, whose cases guided its changes. It ran at its own doses, on flat faces, and is fitted to no case, but wasn't built blind to any. Growth counted, self-limited or not, at any temperature that the paper tried, unless one foreign solid stayed favoured. The figures are rev-vdW-DF2's. Its new cases are too few for a pass. Of 6 processes that grew the metal, it grew it in 3, but all of those are just old cases with one more dose. In 6 that grew an oxide or a nitride, it grew no metal, but nothing else either. For 7 precursors, its temperatures of decomposition were a mean 219 K from the published ones (42% of the absolute temperature; +162 K with its sign), or 120 K (23%; +40 K) if their carbon can become graphite, against 85 K for guessing their median. Many of the published ones are only upper bounds, and one is disputed. On the old cases, which are no test of the changes, it grew the metal in 19 of the 24 that did (RPBE in 4, and rev-vdW-DF2 in 2 if every adsorbate crowds every other), and wrongly in 3 of the 11 that didn't. It was off by 78 K (16%; +58 K) in 18 lowest reported temperatures of growth, against 47 K for guessing, and by 267 K (50%; +255 K) in 8 of decomposition, or 126 K (24%; +37 K) with graphite, against 86 K. Temperatures outside 50 to 650 °C count as those ends, and without graphite 9 of the 15 precursors didn't decompose below 650 °C. Most of the processes that grew the metal burn the ligands of Ru, Rh or Ir, and none confirms the model's growth from a chloride, or of a silicide or an aluminide. The model also missed our pass mark on published processes for Co, Cu, Ni, Pt, W and four nitrides, with no silicide or aluminide among them. They were listed beforehand, but the model was then changed after runs on closely related cycles, and a few weren't calculated. In rev-vdW-DF2 it grew the metal in 13 of 15 that did (7 if every adsorbate crowds every other, and 4 in RPBE), though two of those were only a Cu precursor's own decomposition. The count stayed at 13 until more of nitrogen's steps were added, which made it 14, but that came after these results had been seen, so the gain is no test. It grew the metal in just 2 of 12 more that had been set aside as poorer tests. It grew a conducting nitride in 2 of 10 that did, and only from 450 °C. Of 28 that gave an oxide, another nitride or nothing, it wrongly grew the conductor in 11 (4 with that crowding), and nothing in 14. With O₂ or O₃ as the only co-reactant, all 12 processes of Co, Cu, Ni and W really gave oxides, but it gave the metal in 7. It was off by a mean 122 K (23% of the absolute temperature; +89 K with its sign) in 11 lowest reported temperatures of growth, most of all on the nitrides, against 79 K for guessing their median. In 11 temperatures of decomposition, many only bounds and none on Cu or Ni, it was off by 264 K (51%; +264 K), or 135 K (26%; +84 K) with graphite, against 66 K. Those figures count as 650 °C the 2 that didn't grow below that, and the 7 that didn't decompose (1 with graphite)."], "members": [{"member": "Al(C2H5)3", "note": "Any metal from the precursor by itself grows at this compound face's rates, though it would soon cover the face, so such growth may be false. The precursor's carbon has no sink in the model's main runs, so any that stays shuts the face, and limits the growth by assumption. A lack of deposition by the precursor alone, or a window's upper end, is therefore no sign that it's stable. In the other limit, if its carbon can also become graphite with no barrier, which may be too easy, the precursor alone first goes on depositing at 550 °C in rev-vdW-DF2. Only bare C atoms and chains become graphite, so any other fragments can jam the face, and delay that by over 100 K.", "rev-vdW-DF2": 0.0, "r²SCAN+rVV10": 0.0, "optB88-vdW": 0.0, "RPBE": 0.0}, {"member": "Al(CH3)2Cl and then H2", "note": "Any metal from the precursor by itself grows at this compound face's rates, though it would soon cover the face, so such growth may be false. The precursor's carbon has no sink in the model's main runs, so any that stays shuts the face, and limits the growth by assumption. A lack of deposition by the precursor alone, or a window's upper end, is therefore no sign that it's stable. In the other limit, if its carbon can also become graphite with no barrier, which may be too easy, the precursor alone first goes on depositing at 550 °C in rev-vdW-DF2. Only bare C atoms and chains become graphite, so any other fragments can jam the face, and delay that by over 100 K. Up to 400 °C the film is etched as ScCl3 in only some functionals (175 to 400 °C in RPBE), so that may be their error. At 175 °C that gas's vapour pressure is about 1e-10 Pa in rev-vdW-DF2, 1e-13 Pa in r²SCAN+rVV10, 1e-13 Pa in optB88-vdW and 1e3 Pa in RPBE. Near or below the simulated amounts of N*, DFT's layers rebuild the face or react, so their saturation is unsure, and a real face may go on reacting.", "rev-vdW-DF2": 0.0, "r²SCAN+rVV10": 0.0, "optB88-vdW": 0.0, "RPBE": 0.0}, {"member": "Al(CH3)3", "note": "Any metal from the precursor by itself grows at this compound face's rates, though it would soon cover the face, so such growth may be false. The precursor's carbon has no sink in the model's main runs, so any that stays shuts the face, and limits the growth by assumption. A lack of deposition by the precursor alone, or a window's upper end, is therefore no sign that it's stable. In the other limit, if its carbon can also become graphite with no barrier, which may be too easy, the precursor alone first goes on depositing at 550 °C in rev-vdW-DF2. Only bare C atoms and chains become graphite, so any other fragments can jam the face, and delay that by over 100 K.", "rev-vdW-DF2": 0.0, "r²SCAN+rVV10": 0.0, "optB88-vdW": 0.0, "RPBE": 0.0}, {"member": "Al(CH3)3 and then H2", "note": "Any metal from the precursor by itself grows at this compound face's rates, though it would soon cover the face, so such growth may be false. The precursor's carbon has no sink in the model's main runs, so any that stays shuts the face, and limits the growth by assumption. A lack of deposition by the precursor alone, or a window's upper end, is therefore no sign that it's stable. In the other limit, if its carbon can also become graphite with no barrier, which may be too easy, the precursor alone first goes on depositing at 550 °C in rev-vdW-DF2. Only bare C atoms and chains become graphite, so any other fragments can jam the face, and delay that by over 100 K. Near or below the simulated amounts of N*, DFT's layers rebuild the face or react, so their saturation is unsure, and a real face may go on reacting.", "rev-vdW-DF2": 0.0, "r²SCAN+rVV10": 0.0, "optB88-vdW": 0.0, "RPBE": 0.0}, {"member": "Al(CH3CH(CH2)CH3)3", "note": "Any metal from the precursor by itself grows at this compound face's rates, though it would soon cover the face, so such growth may be false. The precursor's carbon has no sink in the model's main runs, so any that stays shuts the face, and limits the growth by assumption. A lack of deposition by the precursor alone, or a window's upper end, is therefore no sign that it's stable. In the other limit, if its carbon can also become graphite with no barrier, which may be too easy, the precursor alone first goes on depositing at 550 °C in rev-vdW-DF2. Only bare C atoms and chains become graphite, so any other fragments can jam the face, and delay that by over 100 K. Near or below the simulated amounts of N*, DFT's layers rebuild the face or react, so their saturation is unsure, and a real face may go on reacting.", "rev-vdW-DF2": 0.0, "r²SCAN+rVV10": 0.0, "optB88-vdW": 0.0, "RPBE": 0.0}, {"member": "Al(N(CH3)2)3 and then H2", "note": "Any metal from the precursor by itself grows at this compound face's rates, though it would soon cover the face, so such growth may be false. The precursor's carbon has no sink in the model's main runs, so any that stays shuts the face, and limits the growth by assumption. A lack of deposition by the precursor alone, or a window's upper end, is therefore no sign that it's stable. In the other limit, if its carbon can also become graphite with no barrier, which may be too easy, the precursor alone first goes on depositing at 550 °C in rev-vdW-DF2. Only bare C atoms and chains become graphite, so any other fragments can jam the face, and delay that by over 100 K. Growth counts as self-limited at 550 to 575 °C in rev-vdW-DF2; 625 °C in optB88-vdW, but may not be saturated, since at up to 100 K less the deposit rises steeply with a longer dose. At 225 °C in r²SCAN+rVV10, where no growth is given, Sc starts to deposit within 200 more cycles, though perhaps not as the pure film. A functional was run so long at one temperature at most, so growth may start late at others too. Near or below the simulated amounts of C* and N*, DFT's layers rebuild the face or react, so their saturation is unsure, and a real face may go on reacting.", "rev-vdW-DF2": 0.0, "r²SCAN+rVV10": 0.0, "optB88-vdW": 0.0, "RPBE": 0.0}, {"member": "AlCl3 and then H2", "note": "Any metal from the precursor by itself grows at this compound face's rates, though it would soon cover the face, so such growth may be false. The precursor's carbon has no sink in the model's main runs, so any that stays shuts the face, and limits the growth by assumption. A lack of deposition by the precursor alone, or a window's upper end, is therefore no sign that it's stable. In the other limit, if its carbon can also become graphite with no barrier, which may be too easy, the precursor alone first goes on depositing at 550 °C in rev-vdW-DF2. Only bare C atoms and chains become graphite, so any other fragments can jam the face, and delay that by over 100 K. ScCl3 leaves as fast as its vapour pressure in the model allows at 275 to 325 °C in rev-vdW-DF2; 325 to 375 °C in optB88-vdW. That rate is an upper bound, and the pressure can be several powers of ten off, so any etching, onset or end of growth there is unsure. In rev-vdW-DF2 at 325 to 400 °C a dose converts or removes nearly all of the main solid in the one layer within reach, so with a deeper reach it might go on. Near or below the simulated amounts of Cl* and N*, DFT's layers rebuild the face or react, so their saturation is unsure, and a real face may go on reacting.", "rev-vdW-DF2": 0.0, "r²SCAN+rVV10": 0.0, "optB88-vdW": 0.0, "RPBE": 0.0}, {"member": "AlH(CH3)2", "note": "Any metal from the precursor by itself grows at this compound face's rates, though it would soon cover the face, so such growth may be false. The precursor's carbon has no sink in the model's main runs, so any that stays shuts the face, and limits the growth by assumption. A lack of deposition by the precursor alone, or a window's upper end, is therefore no sign that it's stable. In the other limit, if its carbon can also become graphite with no barrier, which may be too easy, the precursor alone first goes on depositing at 550 °C in rev-vdW-DF2. Only bare C atoms and chains become graphite, so any other fragments can jam the face, and delay that by over 100 K. Near or below the simulated amounts of N*, DFT's layers rebuild the face or react, so their saturation is unsure, and a real face may go on reacting.", "rev-vdW-DF2": 0.0, "r²SCAN+rVV10": 0.0, "optB88-vdW": 0.0, "RPBE": 0.0}, {"member": "AlH3(N(CH3)3)", "note": "Any metal from the precursor by itself grows at this compound face's rates, though it would soon cover the face, so such growth may be false. The precursor's carbon has no sink in the model's main runs, so any that stays shuts the face, and limits the growth by assumption. A lack of deposition by the precursor alone, or a window's upper end, is therefore no sign that it's stable. In the other limit, if its carbon can also become graphite with no barrier, which may be too easy, the precursor alone first goes on depositing at 550 °C in rev-vdW-DF2. Only bare C atoms and chains become graphite, so any other fragments can jam the face, and delay that by over 100 K. At 400 °C in rev-vdW-DF2 the cycles don't settle, but swing, and their mean is given. Such swings need the model's uniform layer, and may not be real. Near or below the simulated amounts of C* and N*, DFT's layers rebuild the face or react, so their saturation is unsure, and a real face may go on reacting.", "rev-vdW-DF2": 0.0, "r²SCAN+rVV10": 0.0, "optB88-vdW": 0.0, "RPBE": 0.0}, {"member": "AlI3 and then H2", "note": "Any metal from the precursor by itself grows at this compound face's rates, though it would soon cover the face, so such growth may be false. The precursor's carbon has no sink in the model's main runs, so any that stays shuts the face, and limits the growth by assumption. A lack of deposition by the precursor alone, or a window's upper end, is therefore no sign that it's stable. In the other limit, if its carbon can also become graphite with no barrier, which may be too easy, the precursor alone first goes on depositing at 550 °C in rev-vdW-DF2. Only bare C atoms and chains become graphite, so any other fragments can jam the face, and delay that by over 100 K. ScI3 leaves as fast as its vapour pressure in the model allows at 250 to 300 °C in rev-vdW-DF2; 300 to 375 °C in optB88-vdW. That rate is an upper bound, and the pressure can be several powers of ten off, so any etching, onset or end of growth there is unsure. In rev-vdW-DF2 at 325 to 400 °C a dose converts or removes nearly all of the main solid in the one layer within reach, so with a deeper reach it might go on. Near or below the simulated amounts of N*, DFT's layers rebuild the face or react, so their saturation is unsure, and a real face may go on reacting.", "rev-vdW-DF2": 0.0, "r²SCAN+rVV10": 0.0, "optB88-vdW": 0.0, "RPBE": 0.0}], "agreement": {"margin": 25.0, "all methods but RPBE": {"on_each_member's_sign": {"agree": 0, "disagree": 0, "too_close_to_tell": 10}, "on_each_pair's_order": {"agree": 0, "disagree": 0, "too_close_to_tell": 45}}, "all methods": {"on_each_member's_sign": {"agree": 0, "disagree": 0, "too_close_to_tell": 10}, "on_each_pair's_order": {"agree": 0, "disagree": 0, "too_close_to_tell": 45}}, "r²SCAN+rVV10 against rev-vdW-DF2": {"on_each_member's_sign": {"agree": 0, "disagree": 0, "too_close_to_tell": 10}, "on_each_pair's_order": {"agree": 0, "disagree": 0, "too_close_to_tell": 45}, "mean_difference": 0.0, "mean_absolute_difference_as_percent_of_the_mean_size": null, "mean_absolute_difference_in_changes_between_members_as_percent_of_their_mean_size": null}, "optB88-vdW against rev-vdW-DF2": {"on_each_member's_sign": {"agree": 0, "disagree": 0, "too_close_to_tell": 10}, "on_each_pair's_order": {"agree": 0, "disagree": 0, "too_close_to_tell": 45}, "mean_difference": 0.0, "mean_absolute_difference_as_percent_of_the_mean_size": null, "mean_absolute_difference_in_changes_between_members_as_percent_of_their_mean_size": null}, "RPBE against rev-vdW-DF2": {"on_each_member's_sign": {"agree": 0, "disagree": 0, "too_close_to_tell": 10}, "on_each_pair's_order": {"agree": 0, "disagree": 0, "too_close_to_tell": 45}, "mean_difference": 0.0, "mean_absolute_difference_as_percent_of_the_mean_size": null, "mean_absolute_difference_in_changes_between_members_as_percent_of_their_mean_size": null}}}]}